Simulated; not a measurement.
{"series": "N replaced by 3 Cl, on bare TiN(111), ending in Ti", "what_changes": "the coverage", "about": "These values are gathered from the members' own records, and the series may have further members that aren't given here. A pair of members is compared in the methods that have both. The methods disagree on it if two put it in opposite orders, each by more than any stated margin, and it's otherwise too close to tell if one is within that margin. Signs are counted likewise. A percentage is null where the mean size is within the margin. Agreement between methods doesn't show that they're right.", "quantities": [{"quantity": "the mean energy of N(surface) + 3 HCl(g) → 3 Cl(surface) + NH₃(g), in eV", "methods_and_checks": ["r²SCAN+rVV10, on the lowest structures that a search on learned potentials and DFT's relaxations found. A mean or a change counts from the starting surface. The cell keeps the untreated lattice, so a modified layer can be strained. Energies have no zero-point, thermal or spin–orbit terms, and none is a barrier. These values haven't been checked against measurements."], "members": [{"member": "1.1 per nm², or 1/12 for each (1×1) cell of the unreconstructed face", "note": "The added atoms lie on the surface, and break none of its back bonds. Its own record lists a doubt.", "r²SCAN+rVV10": -6.33, "RPBE": -5.19, "rev-vdW-DF2": -6.16}, {"member": "3.2 per nm², or 1/4 for each (1×1) cell of the unreconstructed face", "note": "The added atoms lie on the surface, and break none of its back bonds. Its own record lists a doubt.", "r²SCAN+rVV10": -5.86, "RPBE": -4.46, "rev-vdW-DF2": -5.64}, {"member": "6.5 per nm², or 1/2 for each (1×1) cell of the unreconstructed face", "note": "Back bonds broken in the cell, besides those of the atoms that were exchanged: 14. Added atoms that lie beneath a neighbour: 8. Atoms other than H, N, O, S and halogens that lie over 1.2 Å from the starting places that they best match: 6 Ti (up to 4.1 Å; 6 lifted by over 1.5 Å, and at most 3.5). New bonds among the surface's own atoms: 10 Ti–N. Its own record lists a doubt.", "r²SCAN+rVV10": -2.86, "RPBE": -1.79, "rev-vdW-DF2": -2.67}], "agreement": {"margin": 0.03, "RPBE against r²SCAN+rVV10": {"on_each_member's_sign": {"agree": 3, "disagree": 0}, "on_each_pair's_order": {"agree": 3, "disagree": 0}, "mean_difference": 1.2, "mean_absolute_difference_as_percent_of_the_mean_size": 24.0, "mean_absolute_difference_in_changes_between_members_as_percent_of_their_mean_size": 9.5}, "rev-vdW-DF2 against r²SCAN+rVV10": {"on_each_member's_sign": {"agree": 3, "disagree": 0}, "on_each_pair's_order": {"agree": 3, "disagree": 0}, "mean_difference": 0.193, "mean_absolute_difference_as_percent_of_the_mean_size": 3.9, "mean_absolute_difference_in_changes_between_members_as_percent_of_their_mean_size": 1.4}}}, {"quantity": "the change of the work function, in eV", "methods_and_checks": [{"for": ["1.1 per nm², or 1/12 for each (1×1) cell of the unreconstructed face", "3.2 per nm², or 1/4 for each (1×1) cell of the unreconstructed face"], "about": "r²SCAN+rVV10, on the lowest structures that a search on learned potentials and DFT's relaxations found. A mean or a change counts from the starting surface. The cell keeps the untreated lattice, so a modified layer can be strained. Energies have no zero-point, thermal or spin–orbit terms, and none is a barrier. These values haven't been checked against measurements."}, {"for": ["6.5 per nm², or 1/2 for each (1×1) cell of the unreconstructed face"], "about": "r²SCAN+rVV10, on the lowest structures that a search on learned potentials and DFT's relaxations found. A mean or a change counts from the starting surface. The cell keeps the untreated lattice, so a modified layer can be strained. Energies have no zero-point, thermal or spin–orbit terms, and none is a barrier. These values haven't been checked against measurements. A rebuilt layer's shift of levels depends on the structure that its search ended in, which all the methods share. In 76 such layers a second search moved it by a mean 22% (0.24 eV) in r²SCAN+rVV10, and by up to 2 eV, with a change of sign. It moved 78 plain overlayers' shifts by a mean 4%, and seven of those by 0.05 to 0.5 eV."}], "members": [{"member": "1.1 per nm², or 1/12 for each (1×1) cell of the unreconstructed face", "note": "Its own record lists a doubt.", "r²SCAN+rVV10": -0.29, "RPBE": -0.23, "rev-vdW-DF2": -0.22}, {"member": "3.2 per nm², or 1/4 for each (1×1) cell of the unreconstructed face", "note": "Its own record lists a doubt.", "r²SCAN+rVV10": -0.44, "RPBE": -0.39, "rev-vdW-DF2": -0.4}, {"member": "6.5 per nm², or 1/2 for each (1×1) cell of the unreconstructed face", "note": "Its own record lists a doubt.", "r²SCAN+rVV10": 0.36, "RPBE": 0.37, "rev-vdW-DF2": 0.33}], "agreement": {"margin": 0.03, "RPBE against r²SCAN+rVV10": {"on_each_member's_sign": {"agree": 3, "disagree": 0}, "on_each_pair's_order": {"agree": 3, "disagree": 0}, "mean_difference": 0.04, "mean_absolute_difference_as_percent_of_the_mean_size": 11.0, "mean_absolute_difference_in_changes_between_members_as_percent_of_their_mean_size": 6.2}, "rev-vdW-DF2 against r²SCAN+rVV10": {"on_each_member's_sign": {"agree": 3, "disagree": 0}, "on_each_pair's_order": {"agree": 3, "disagree": 0}, "mean_difference": 0.0267, "mean_absolute_difference_as_percent_of_the_mean_size": 12.8, "mean_absolute_difference_in_changes_between_members_as_percent_of_their_mean_size": 12.5}}}, {"quantity": "the energy to take off Ti(g), in eV", "methods_and_checks": ["r²SCAN+rVV10. Each value is one local removal from the lowest structure that a search found, with ligands from within 5 Å. What stays behind was only relaxed, so a value is an upper bound, and can jump by several eV between members with the atom that was within reach and how well its hole heals. All the methods share those structures, so their agreement doesn't make such a jump a trend in etching. None has been checked against a measurement. The cell keeps the untreated lattice, so a modified layer can be strained. Energies have no zero-point, thermal or spin–orbit terms, and none is a barrier."], "members": [{"member": "1.1 per nm², or 1/12 for each (1×1) cell of the unreconstructed face", "note": "Bonds cut: 2 Ti–N and 2 Ti–Cl. Its own record lists a doubt.", "r²SCAN+rVV10": 6.1, "RPBE": 5.62, "rev-vdW-DF2": 6.45}, {"member": "3.2 per nm², or 1/4 for each (1×1) cell of the unreconstructed face", "note": "Bonds cut: 2 Ti–N and 3 Ti–Cl. Its own record lists a doubt.", "r²SCAN+rVV10": 6.56, "RPBE": 6.06, "rev-vdW-DF2": 7.19}], "agreement": {"margin": 0.03, "all methods": {"on_each_member's_sign": {"agree": 2, "disagree": 0}, "on_each_pair's_order": {"agree": 1, "disagree": 0}}, "RPBE against r²SCAN+rVV10": {"on_each_member's_sign": {"agree": 2, "disagree": 0}, "on_each_pair's_order": {"agree": 1, "disagree": 0}, "mean_difference": -0.49, "mean_absolute_difference_as_percent_of_the_mean_size": 7.7, "mean_absolute_difference_in_changes_between_members_as_percent_of_their_mean_size": 4.3}, "rev-vdW-DF2 against r²SCAN+rVV10": {"on_each_member's_sign": {"agree": 2, "disagree": 0}, "on_each_pair's_order": {"agree": 1, "disagree": 0}, "mean_difference": 0.49, "mean_absolute_difference_as_percent_of_the_mean_size": 7.7, "mean_absolute_difference_in_changes_between_members_as_percent_of_their_mean_size": 60.9}}}, {"quantity": "the energy to take off TiCl₄(g), in eV", "methods_and_checks": ["r²SCAN+rVV10. Each value is one local removal from the lowest structure that a search found, with ligands from within 5 Å. What stays behind was only relaxed, so a value is an upper bound, and can jump by several eV between members with the atom that was within reach and how well its hole heals. All the methods share those structures, so their agreement doesn't make such a jump a trend in etching. None has been checked against a measurement. The cell keeps the untreated lattice, so a modified layer can be strained. Energies have no zero-point, thermal or spin–orbit terms, and none is a barrier."], "members": [{"member": "3.2 per nm², or 1/4 for each (1×1) cell of the unreconstructed face", "note": "Bonds cut: 3 Ti–N and 10 Ti–Cl. It had 2 of its 4 ligands, and took 2 from other atoms. Its own record lists a doubt.", "r²SCAN+rVV10": 7.78, "RPBE": 4.52, "rev-vdW-DF2": 7.67}, {"member": "6.5 per nm², or 1/2 for each (1×1) cell of the unreconstructed face", "note": "Bonds cut: 1 Ti–N and 5 Ti–Cl. It had 4 of its 4 ligands already. Its own record lists a doubt.", "r²SCAN+rVV10": 2.62, "RPBE": -0.03, "rev-vdW-DF2": 2.36}], "agreement": {"margin": 0.03, "RPBE against r²SCAN+rVV10": {"on_each_member's_sign": {"agree": 1, "disagree": 0, "too_close_to_tell": 1}, "on_each_pair's_order": {"agree": 1, "disagree": 0}, "mean_difference": -2.96, "mean_absolute_difference_as_percent_of_the_mean_size": 56.8, "mean_absolute_difference_in_changes_between_members_as_percent_of_their_mean_size": 11.8}, "rev-vdW-DF2 against r²SCAN+rVV10": {"on_each_member's_sign": {"agree": 2, "disagree": 0}, "on_each_pair's_order": {"agree": 1, "disagree": 0}, "mean_difference": -0.185, "mean_absolute_difference_as_percent_of_the_mean_size": 3.6, "mean_absolute_difference_in_changes_between_members_as_percent_of_their_mean_size": 2.9}}}]}